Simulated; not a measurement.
{"formula": "MnTi5Se10", "space_group": "P-1", "property": "magnetic ground state among collinear orders", "method": {"name": "r²SCAN", "program": "dft", "known_error": "On metals of V to Ni other than oxides and halides in our tests, it told rightly whether a magnet has a net moment or is an antiferromagnet in 82 of 96, made strong magnets' net moments 14% too large on average, and gave moments to 13 of 22 that have no magnetic order. Its competing phases and elements may have used any of our builds. Put on one zero, their energies agreed within 0.13 meV per atom in nine of ten, but about one magnetic run in fifty ended in another state."}, "notes": ["The moments are spins alone, and a site's is that within a sphere whose radius is about 0.4 of its atom's shortest bond.", "A label such as Ti1 counts that element's sites, in the structure's order.", "Plain r²SCAN's moments in the antiferromagnetic metals that we tested were about right where the measured ones are large, but 1 to 2 μB too high where those are about 2 μB or less. Plain r²SCAN also gives moments, small or large, to many metals that have no magnetic order.", "Without a U, r²SCAN can turn an insulating sulfide or selenide with moments into a metal, as r²SCAN did GaV₄S₈ in our tests, though most such metals had no gap in HSE06 either."], "caution": "Some of these results are doubtful; see the notes after them.", "values": {"magnetic_order": "antiferromagnetic", "kind_of_order_is_decided_in_this_method": true, "net_moment_μB_per_formula_unit": 0.0, "site_moments_μB": {"Mn": [4.18, -4.18], "Ti1": [0.21, -0.21], "Ti2": [0.27, -0.27], "Ti3": [0.04, -0.04]}, "list_of_orders": [{"order": "the ground state's order (spins opposed in none of the Mn–Mn pairs at 6.22 Å, none at 7.22 Å and all at 8.79 Å)", "energy_meV_per_magnetic_atom": -2.7}, {"order": "parallel spins on Mn with Ti1 and Ti2 opposed", "energy_meV_per_magnetic_atom": 0}, {"order": "spins opposed in half of the Mn–Mn pairs at 6.22 Å, none at 7.22 Å and half at 8.79 Å", "energy_meV_per_magnetic_atom": 2.2}, {"order": "spins opposed in all of the Mn–Mn pairs at 6.22 Å, none at 7.22 Å and all at 8.79 Å", "energy_meV_per_magnetic_atom": 7.5}]}, "structure": {"cell": {"a": 6.216, "b": 7.227, "c": 8.784, "alpha": 108.16, "beta": 110.38, "gamma": 90.35}, "sites": [["Mn", "1a", 0, 0, 0], ["Ti", "1e", 0.5, 0.5, 0], ["Ti", "2i", 0.091, 0.6989, 0.2025], ["Ti", "2i", 0.3122, 0.1019, 0.5994], ["Se", "2i", 0.0167, 0.9512, 0.6938], ["Se", "2i", 0.1906, 0.4438, 0.7026], ["Se", "2i", 0.2173, 0.3555, 0.1025], ["Se", "2i", 0.3855, 0.8449, 0.1013], ["Se", "2i", 0.412, 0.7539, 0.4977]], "relaxed_in": "r²SCAN", "starting_structure": "a guess, made by putting other elements into another crystal's structure, and relaxing or resizing it with learned potentials"}, "ground_state": {"method": "r²SCAN", "program": "dft", "energy_above_hull_meV_per_atom": 3}, "notes_on_the_results": {"notes": ["By their coarse meshes of k-points, the list's energies can be several meV off.", "Spins are parallel out to 7.23 Å, and opposed in all of the Mn–Mn pairs at 8.78 Å and in all at 8.82 Å. The spins form alternating (001) layers, 7.8 Å apart.", "This is the lowest state found from nine collinear starts. The list's distances and energies, per Mn, are from rougher runs with fewer k-points, on the structure relaxed from parallel spins. With the two compared states relaxed and with the full k-points, this state lies 4.6 meV per Mn below the state whose large Mn spins are parallel. The list leaves out further states, from +18.4 up."]}}